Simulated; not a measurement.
{"material": "Pmc2₁ ScAlN₂(110) [wurtzite (10-10)] on P3₁21 BeF₂(10-10)", "family": "junctions of semiconductors and insulators", "design": {"substrate": "BeF2", "film": "ScAlN2", "fit": 1}, "method": "One abrupt interface between two stoichiometric slabs in vacuum, at 0 K, with the film strained to the substrate. Indices are on the axes of each space group's standard setting. Each crystal was relaxed beforehand in r²SCAN+rVV10 in VASP. The learned potential PET-MAD ranked its faces and endings, and with D3 chose the arrangement, and but for magnetic metals and some other magnets set the film's thinning and inner displacements and each slab's far face, which DFT holds as they are. r²SCAN+rVV10 in our DFT code (PAW, 480 eV, dipole correction) relaxed up to 6 Å on each side of the interface, and the same atoms of each slab alone, for up to three pairs of endings. The values are those of the pair with the highest work of separation less the cost of its two cuts, which is the potential's less what the bare slabs gain in DFT. Band edges are those of the unstrained bulk crystals in HSE06, plus any spin–orbit shift from r²SCAN in VASP, lined up by the atoms' potentials in each slab's middle, and followed to the interface along any field there.", "check_against_measurements": {"summary": "The valence offsets were compared with published measurements on 103 pairs, whatever face was measured, and the conduction offsets on 40, many of them derived from measured gaps. They were 0.91 and 0.93 eV off (root mean square). Half of the valence offsets were within 0.38 eV, but 19 missed by over 1 eV, and the worst by 3.9 eV. Sorted afterwards, those with a face that is said to be made neutral by a partly filled plane, or with a warning of a field, did no better than predicting no change, and those with a gap of over 6 eV were about 1.2 eV off. The work and the dipole are unchecked. About a fifth of the library was added after this comparison: most of its magnets, ordered alloys and semimetals, every crystal of over 24 atoms, and those with Pr, Nd or a noble gas.", "properties": {"valence offset": {"bar": "missed, with a mean error in a change of 0.92 eV, against a bar of 0.35 and 1.76 for predicting no change", "least_change_taken_as_resolved": "0.95 eV"}, "conduction offset": {"bar": "missed, with a mean error in a change of 0.70 eV, against a bar of 0.35 and 1.42 for predicting no change", "least_change_taken_as_resolved": "0.95 eV"}}}, "warnings": ["ScAlN₂ is a small ordered cell, which stands for a crystal whose mixed atoms are usually disordered. Its gap and band edges may differ from a random one's by a few tenths of an eV.", "Nothing tests how far the two crystals would react in time, or whether this interface could be grown. Other faces, endings or oxygen contents can give very different values."], "caution": "Some of these results are doubtful; see the notes after them.", "substrate": {"formula": "BeF2", "space_group": "P3_121", "lattice_lengths_A": [4.613, 4.613, 5.093], "face": "(10-10)", "cells_in_the_ending": 1, "outer_planes_before_relaxing": "F, BeF at 0.6 Å, BeF at 1.1 Å, F at 1.7 Å", "on_the_relaxed_bare_face": "each element's outermost atom lies at a depth of 0.0 Å for F and 0.7 Å for Be", "hse06_gap_eV": 11.07, "r2scan_rvv10_gap_without_spin_orbit_coupling_eV": 9.47, "spin_orbit_coupling_included": false, "bare_ionisation_energy_eV": 12.44, "bare_electron_affinity_eV": 1.37}, "film": {"formula": "ScAlN2", "space_group": "Pmc2_1", "lattice_lengths_A": [3.322, 5.916, 4.934], "face": "(110)", "cells_in_the_ending": 1, "outer_planes_before_relaxing": "ScAlN₂, ScAlN₂ at 1.0 Å, ScAlN₂ at 3.0 Å", "on_the_relaxed_bare_face": "each element's outermost atom lies at a depth of 0.0 Å for Sc, 0.1 Å for N and 0.4 Å for Al", "note": "The lattice lengths are the unstrained crystal's, and the bare levels the strained film's.", "hse06_gap_eV": 4.21, "r2scan_rvv10_gap_without_spin_orbit_coupling_eV": 3.37, "spin_orbit_coupling_included": false, "bare_ionisation_energy_eV": 5.14, "bare_electron_affinity_eV": 0.93}, "fit": "2 cells of ScAlN₂(110) on 3 of BeF₂(10-10), with [001] along [0001], in 70.5 Å² and 247 atoms; the film is strained by +3.2% and +2.0% in the plane and −2.8% along its normal", "values": {"valence_offset_eV": 4.86, "conduction_offset_eV": -2.0, "work_of_separation_J_per_m2": 1.94, "shortest_distance_across_A": 1.68, "interface_dipole_eV": -2.43, "alignment": "straddling (type I), with the lower conduction edge in ScAlN₂ and the higher valence edge in ScAlN₂"}, "standard_errors": {}, "definitions": {"valence_offset_eV": "The film's valence edge less the substrate's.", "conduction_offset_eV": "The film's conduction edge less the substrate's.", "work_of_separation_J_per_m2": "The energy to part the interface into two relaxed slabs, with the film still strained.", "shortest_distance_across_A": "The shortest distance between an atom of the substrate and one of the film.", "interface_dipole_eV": "How far joining raises the film's levels against the substrate's, from where a common vacuum level puts them."}, "search": ["the learned potential PET-MAD, with D3's dispersion, relaxed 64 placings of 2 pairs of endings, and has a work of separation of 2.06 J/m² for this one", "BeF₂ ends, before relaxing and in one cell of its face, in F, BeF at 0.6 Å, BeF at 1.1 Å, F at 1.7 Å", "ScAlN₂ ends, before relaxing and in one cell of its face, in ScAlN₂, ScAlN₂ at 1.0 Å, ScAlN₂ at 3.0 Å", "ScAlN₂'s indices are on its ordered cell's axes, and its (110) is the (10-10) face of its parent wurtzite"], "other_endings": ["in the same DFT with BeF₂ ending in F, Be at 0.5 Å, F at 1.0 Å, F at 1.6 Å, which ranks 0.09 J/m² behind: valence offset +5.07 eV, conduction offset −1.79 eV, dipole −2.44 eV and work of separation 1.84 J/m², with a bare ionisation energy of 12.65 eV for BeF₂ and N–Be nearest across (its joined cell's furthest atom, of F, moved 0.85 Å)"], "bonding": "shortest distance across 1.68 Å (N–Be, the film's atom first); contacts within 1.17 times their covalent radii and 0.7 Å of both atoms' shortest: N–Be 4.3 per nm² at 1.68–1.72 Å, Al–F 1.4 per nm² at 1.80 Å, Sc–F 5.7 per nm² at 2.06–2.35 Å, Sc–Be 1.4 per nm² at 2.70 Å", "structure": {"cell_A": [[0.0, 5.093, 0.0], [-13.838, 0.0, 0.0], [0.0, 0.0, 51.84]], "symbols": "F Be F F F Be Be F F F Be F F F Be Be F F F Be F F F Be Be F F F Be F F F Be Be F F F Be F F F Be Be F F F Be F F F Be Be F F F Be F F F Be Be F F F Be F F F Be Be F F F Be F F F Be Be F F F Be F F F Be Be F F F Be F F F Be Be F F F Be F F F Be Be F F F Be F F F Be Be F F F Be F F F Be Be F F F Be F F F Be Be F F N Sc Al N N Al Sc N N Sc Al N N Al Sc N N Sc Al N N Al Sc N N Sc Al N N Al Sc N N Sc Al N N Al Sc N N Sc Al N N Al Sc N N Sc Al N N Al Sc N N Sc Al N N Al Sc N N Sc Al N N Al Sc N N Sc Al N N Al Sc N N Sc Al N N Al Sc N N Sc Al N N Al Sc N N Sc Al N N Al Sc N N Sc Al N N Al Sc N", "substrate_atoms": 135, "positions_from_the_learned_potential_A": [[-5.28, 0.49, 6.71], [-9.32, 1.45, 7.57], [-5.3, 2.8, 7.9], [-8.14, 1.13, 8.49], [-7.26, 3.92, 9.04], [-5.83, 3.4, 9.22], [-8.12, 5.08, 9.54], [-4.95, 4.56, 9.73], [-5.8, 2.25, 10.28], [-7.6, 0.56, 10.87], [-6.71, 1.71, 11.4], [-7.62, 2.87, 11.89], [-5.84, 1.17, 12.55], [-4.99, 3.93, 13.04], [-8.17, 3.4, 13.24], [-5.86, 0.0, 13.58], [-7.3, 4.56, 13.77], [-8.14, 2.23, 14.26], [-5.31, 0.53, 14.92], [-9.03, 1.7, 15.4], [-5.31, 2.86, 15.89], [-8.14, 1.17, 16.55], [-7.3, 3.93, 17.04], [-5.86, 3.4, 17.23], [-8.17, 0.0, 17.57], [-4.99, 4.56, 17.76], [-5.84, 2.23, 18.25], [-7.62, 0.53, 18.91], [-6.72, 1.7, 19.4], [-7.62, 2.86, 19.88], [-5.84, 1.17, 20.54], [-5.0, 3.9, 20.91], [-8.17, 3.39, 21.24], [-5.86, 5.05, 21.48], [-7.28, 4.55, 21.74], [-8.2, 2.29, 22.37], [-5.2, 0.43, 22.81], [-9.21, 1.85, 23.47], [-5.74, 2.87, 23.53], [-8.58, 1.52, 24.9], [-6.92, 4.86, 24.61], [-5.93, 3.71, 24.78], [-7.88, 0.32, 25.71], [-4.54, 4.17, 25.42], [-6.55, 2.82, 25.92], [-0.66, 0.49, 6.71], [-4.71, 1.45, 7.57], [-0.69, 2.8, 7.9], [-3.53, 1.13, 8.49], [-2.64, 3.92, 9.04], [-1.21, 3.4, 9.22], [-3.51, 5.08, 9.54], [-0.34, 4.56, 9.73], [-1.19, 2.25, 10.28], [-2.98, 0.56, 10.87], [-2.1, 1.71, 11.4], [-3.01, 2.87, 11.89], [-1.22, 1.17, 12.55], [-0.38, 3.93, 13.04], [-3.56, 3.4, 13.24], [-1.25, 0.0, 13.58], [-2.69, 4.56, 13.77], [-3.53, 2.23, 14.26], [-0.7, 0.53, 14.92], [-4.42, 1.7, 15.4], [-0.7, 2.86, 15.89], [-3.53, 1.17, 16.55], [-2.69, 3.93, 17.04], [-1.25, 3.4, 17.23], [-3.56, 0.0, 17.57], [-0.38, 4.56, 17.76], [-1.22, 2.23, 18.25], [-3.01, 0.53, 18.91], [-2.11, 1.7, 19.4], [-3.01, 2.86, 19.88], [-1.22, 1.17, 20.54], [-0.38, 3.89, 20.88], [-3.58, 3.4, 21.2], [-1.24, 5.02, 21.44], [-2.69, 4.57, 21.7], [-3.63, 2.32, 22.34], [-0.58, 0.39, 22.76], [-4.68, 1.76, 23.32], [-1.22, 2.82, 23.32], [-4.22, 1.49, 24.81], [-2.3, 5.0, 24.61], [-1.49, 3.66, 24.57], [-3.42, 0.42, 25.57], [-0.07, 3.96, 25.13], [-2.24, 2.77, 25.56], [-9.89, 0.49, 6.71], [-0.09, 1.45, 7.57], [-9.91, 2.8, 7.9], [-12.76, 1.13, 8.49], [-11.87, 3.92, 9.04], [-10.44, 3.4, 9.22], [-12.74, 5.08, 9.54], [-9.56, 4.56, 9.73], [-10.41, 2.25, 10.28], [-12.21, 0.56, 10.87], [-11.32, 1.71, 11.4], [-12.23, 2.87, 11.89], [-10.45, 1.17, 12.55], [-9.61, 3.93, 13.04], [-12.78, 3.4, 13.24], [-10.48, 0.0, 13.58], [-11.91, 4.56, 13.77], [-12.76, 2.23, 14.26], [-9.93, 0.53, 14.92], [-13.64, 1.7, 15.4], [-9.93, 2.86, 15.89], [-12.76, 1.17, 16.55], [-11.91, 3.93, 17.04], [-10.48, 3.4, 17.23], [-12.78, 0.0, 17.57], [-9.61, 4.56, 17.76], [-10.45, 2.23, 18.25], [-12.23, 0.53, 18.91], [-11.34, 1.7, 19.4], [-12.23, 2.86, 19.88], [-10.45, 1.17, 20.54], [-9.59, 3.96, 21.06], [-12.79, 3.41, 21.21], [-10.48, 0.03, 21.58], [-11.92, 4.58, 21.75], [-12.82, 2.32, 22.35], [-9.99, 0.61, 22.96], [-0.08, 1.75, 23.27], [-10.19, 3.1, 23.63], [-13.5, 1.44, 24.74], [-11.68, 4.93, 25.24], [-10.62, 3.82, 24.91], [-13.25, 0.22, 25.65], [-9.23, 4.32, 25.64], [-11.02, 2.67, 25.86], [-8.86, 2.9, 44.91], [-8.8, 0.95, 45.13], [-5.26, 1.06, 44.73], [-5.14, 2.81, 45.07], [-10.59, 0.27, 44.29], [-10.53, 3.44, 44.23], [-6.93, 3.41, 44.27], [-6.95, 0.5, 44.19], [-10.58, 3.03, 42.28], [-10.49, 0.88, 42.27], [-6.97, 0.97, 42.28], [-6.84, 2.85, 42.27], [-5.39, 0.31, 41.49], [-5.3, 3.5, 41.4], [-8.65, 3.42, 41.43], [-8.6, 0.5, 41.39], [-5.34, 3.07, 39.52], [-5.3, 0.89, 39.51], [-8.66, 0.96, 39.51], [-8.55, 2.85, 39.44], [-7.1, 0.32, 38.66], [-7.0, 3.51, 38.6], [-10.35, 3.43, 38.59], [-10.31, 0.5, 38.58], [-7.0, 3.07, 36.71], [-6.96, 0.89, 36.69], [-10.32, 0.96, 36.69], [-10.21, 2.85, 36.63], [-8.76, 0.32, 35.84], [-8.66, 3.51, 35.78], [-5.09, 3.43, 35.78], [-5.05, 0.5, 35.76], [-8.66, 3.07, 33.89], [-8.62, 0.89, 33.88], [-5.06, 0.96, 33.88], [-4.95, 2.85, 33.81], [-10.42, 0.32, 33.03], [-10.32, 3.51, 32.96], [-6.75, 3.43, 32.96], [-6.7, 0.5, 32.95], [-10.38, 3.04, 31.08], [-10.32, 0.84, 30.98], [-6.67, 0.96, 31.09], [-6.6, 2.85, 31.02], [-5.18, 0.31, 30.1], [-5.08, 3.5, 30.14], [-8.45, 3.44, 30.25], [-8.29, 0.48, 30.31], [-5.12, 3.02, 28.27], [-5.18, 0.84, 28.1], [-8.43, 0.91, 28.45], [-8.35, 2.78, 28.29], [-7.1, 0.22, 27.26], [-6.83, 3.49, 27.56], [-10.17, 3.51, 27.55], [-10.15, 0.33, 28.17], [-1.94, 2.9, 44.91], [-1.88, 0.95, 45.13], [-12.18, 1.06, 44.73], [-12.06, 2.81, 45.07], [-3.67, 0.27, 44.29], [-3.61, 3.44, 44.23], [-0.01, 3.41, 44.27], [-0.03, 0.5, 44.19], [-3.66, 3.03, 42.28], [-3.57, 0.88, 42.27], [-0.05, 0.97, 42.28], [-13.76, 2.85, 42.27], [-12.31, 0.31, 41.49], [-12.22, 3.5, 41.4], [-1.73, 3.42, 41.43], [-1.68, 0.5, 41.39], [-12.26, 3.07, 39.52], [-12.22, 0.89, 39.51], [-1.74, 0.96, 39.51], [-1.63, 2.85, 39.44], [-0.18, 0.32, 38.66], [-0.08, 3.51, 38.6], [-3.43, 3.43, 38.59], [-3.39, 0.5, 38.58], [-0.08, 3.07, 36.71], [-0.04, 0.89, 36.69], [-3.4, 0.96, 36.69], [-3.29, 2.85, 36.63], [-1.84, 0.32, 35.84], [-1.74, 3.51, 35.78], [-12.01, 3.43, 35.78], [-11.97, 0.5, 35.76], [-1.74, 3.07, 33.89], [-1.7, 0.89, 33.88], [-11.98, 0.96, 33.88], [-11.87, 2.85, 33.81], [-3.5, 0.32, 33.03], [-3.4, 3.51, 32.96], [-13.67, 3.43, 32.96], [-13.62, 0.5, 32.95], [-3.45, 3.05, 31.09], [-3.41, 0.88, 31.03], [-13.73, 0.96, 31.08], [-13.65, 2.85, 31.02], [-12.22, 0.29, 30.28], [-12.05, 3.52, 30.24], [-1.6, 3.43, 30.17], [-1.52, 0.49, 30.06], [-12.12, 3.05, 28.4], [-12.04, 0.91, 28.33], [-1.53, 0.93, 28.12], [-1.49, 2.84, 28.17], [-13.79, 0.27, 27.26], [-13.72, 3.59, 27.71], [-3.28, 3.37, 27.22], [-3.2, 0.42, 27.25]], "relaxed_positions_A": [[-5.28, 0.49, 6.71], [-9.32, 1.45, 7.57], [-5.3, 2.8, 7.9], [-8.14, 1.13, 8.49], [-7.26, 3.92, 9.04], [-5.83, 3.4, 9.22], [-8.12, 5.08, 9.54], [-4.95, 4.56, 9.73], [-5.8, 2.25, 10.28], [-7.6, 0.56, 10.87], [-6.71, 1.71, 11.4], [-7.62, 2.87, 11.89], [-5.84, 1.17, 12.55], [-4.99, 3.93, 13.04], [-8.17, 3.4, 13.24], [-5.86, 0.0, 13.58], [-7.3, 4.56, 13.77], [-8.14, 2.23, 14.26], [-5.31, 0.53, 14.92], [-9.03, 1.7, 15.4], [-5.31, 2.86, 15.89], [-8.14, 1.17, 16.55], [-7.3, 3.93, 17.04], [-5.86, 3.4, 17.23], [-8.17, 0.0, 17.57], [-4.99, 4.56, 17.76], [-5.84, 2.23, 18.25], [-7.62, 0.53, 18.91], [-6.72, 1.7, 19.4], [-7.62, 2.86, 19.88], [-5.84, 1.17, 20.54], [-5.01, 3.91, 20.91], [-8.18, 3.39, 21.25], [-5.85, 5.05, 21.5], [-7.29, 4.56, 21.73], [-8.21, 2.28, 22.36], [-5.2, 0.44, 22.81], [-9.21, 1.87, 23.49], [-5.73, 2.89, 23.53], [-8.57, 1.51, 24.88], [-6.91, 4.85, 24.6], [-5.92, 3.71, 24.8], [-7.87, 0.3, 25.72], [-4.53, 4.17, 25.42], [-6.54, 2.81, 25.92], [-0.66, 0.49, 6.71], [-4.71, 1.45, 7.57], [-0.69, 2.8, 7.9], [-3.53, 1.13, 8.49], [-2.64, 3.92, 9.04], [-1.21, 3.4, 9.22], [-3.51, 5.08, 9.54], [-0.34, 4.56, 9.73], [-1.19, 2.25, 10.28], [-2.98, 0.56, 10.87], [-2.1, 1.71, 11.4], [-3.01, 2.87, 11.89], [-1.22, 1.17, 12.55], [-0.38, 3.93, 13.04], [-3.56, 3.4, 13.24], [-1.25, 0.0, 13.58], [-2.69, 4.56, 13.77], [-3.53, 2.23, 14.26], [-0.7, 0.53, 14.92], [-4.42, 1.7, 15.4], [-0.7, 2.86, 15.89], [-3.53, 1.17, 16.55], [-2.69, 3.93, 17.04], [-1.25, 3.4, 17.23], [-3.56, 0.0, 17.57], [-0.38, 4.56, 17.76], [-1.22, 2.23, 18.25], [-3.01, 0.53, 18.91], [-2.11, 1.7, 19.4], [-3.01, 2.86, 19.88], [-1.22, 1.17, 20.54], [-0.39, 3.9, 20.87], [-3.58, 3.4, 21.21], [-1.24, 5.03, 21.46], [-2.7, 4.57, 21.69], [-3.64, 2.31, 22.33], [-0.57, 0.4, 22.75], [-4.67, 1.77, 23.35], [-1.24, 2.82, 23.29], [-4.22, 1.49, 24.82], [-2.32, 5.01, 24.58], [-1.48, 3.68, 24.56], [-3.41, 0.41, 25.59], [-0.05, 4.01, 25.02], [-2.21, 2.78, 25.54], [-9.89, 0.49, 6.71], [-0.09, 1.45, 7.57], [-9.91, 2.8, 7.9], [-12.76, 1.13, 8.49], [-11.87, 3.92, 9.04], [-10.44, 3.4, 9.22], [-12.74, 5.08, 9.54], [-9.56, 4.56, 9.73], [-10.41, 2.25, 10.28], [-12.21, 0.56, 10.87], [-11.32, 1.71, 11.4], [-12.23, 2.87, 11.89], [-10.45, 1.17, 12.55], [-9.61, 3.93, 13.04], [-12.78, 3.4, 13.24], [-10.48, 0.0, 13.58], [-11.91, 4.56, 13.77], [-12.76, 2.23, 14.26], [-9.93, 0.53, 14.92], [-13.64, 1.7, 15.4], [-9.93, 2.86, 15.89], [-12.76, 1.17, 16.55], [-11.91, 3.93, 17.04], [-10.48, 3.4, 17.23], [-12.78, 0.0, 17.57], [-9.61, 4.56, 17.76], [-10.45, 2.23, 18.25], [-12.23, 0.53, 18.91], [-11.34, 1.7, 19.4], [-12.23, 2.86, 19.88], [-10.45, 1.17, 20.54], [-9.6, 3.97, 21.05], [-12.79, 3.41, 21.22], [-10.48, 0.03, 21.59], [-11.93, 4.59, 21.73], [-12.83, 2.33, 22.34], [-9.98, 0.62, 22.95], [-0.09, 1.76, 23.29], [-10.18, 3.12, 23.61], [-13.49, 1.46, 24.74], [-11.66, 4.95, 25.2], [-10.6, 3.83, 24.92], [-13.24, 0.22, 25.64], [-9.2, 4.3, 25.63], [-11.02, 2.69, 25.85], [-8.84, 2.88, 44.93], [-8.79, 0.93, 45.14], [-5.24, 1.04, 44.75], [-5.13, 2.79, 45.08], [-10.57, 0.25, 44.31], [-10.51, 3.42, 44.24], [-6.91, 3.39, 44.29], [-6.93, 0.48, 44.21], [-10.56, 3.01, 42.3], [-10.47, 0.86, 42.29], [-6.95, 0.95, 42.3], [-6.82, 2.83, 42.28], [-5.38, 0.29, 41.5], [-5.29, 3.48, 41.42], [-8.63, 3.4, 41.44], [-8.59, 0.48, 41.41], [-5.33, 3.05, 39.54], [-5.29, 0.87, 39.53], [-8.64, 0.94, 39.52], [-8.54, 2.83, 39.46], [-7.09, 0.3, 38.68], [-6.99, 3.49, 38.61], [-10.33, 3.42, 38.61], [-10.29, 0.48, 38.6], [-6.99, 3.05, 36.72], [-6.95, 0.87, 36.71], [-10.3, 0.94, 36.71], [-10.2, 2.83, 36.65], [-8.74, 0.3, 35.86], [-8.64, 3.49, 35.8], [-5.07, 3.42, 35.79], [-5.03, 0.48, 35.78], [-8.64, 3.05, 33.91], [-8.6, 0.87, 33.89], [-5.04, 0.94, 33.89], [-4.94, 2.83, 33.83], [-10.4, 0.3, 33.04], [-10.3, 3.49, 32.98], [-6.73, 3.42, 32.98], [-6.69, 0.48, 32.97], [-10.37, 3.02, 31.1], [-10.32, 0.82, 31.01], [-6.67, 0.95, 31.11], [-6.59, 2.84, 31.03], [-5.18, 0.3, 30.11], [-5.06, 3.49, 30.16], [-8.43, 3.41, 30.26], [-8.29, 0.45, 30.32], [-5.1, 3.0, 28.27], [-5.18, 0.82, 28.11], [-8.42, 0.89, 28.46], [-8.33, 2.76, 28.31], [-7.09, 0.21, 27.25], [-6.81, 3.47, 27.57], [-10.15, 3.48, 27.55], [-10.13, 0.32, 28.1], [-1.92, 2.88, 44.93], [-1.87, 0.93, 45.14], [-12.16, 1.04, 44.75], [-12.05, 2.79, 45.08], [-3.65, 0.25, 44.31], [-3.6, 3.42, 44.24], [0.0, 3.39, 44.29], [-0.01, 0.48, 44.21], [-3.64, 3.01, 42.3], [-3.55, 0.86, 42.29], [-0.03, 0.95, 42.3], [-13.74, 2.83, 42.28], [-12.3, 0.29, 41.5], [-12.21, 3.48, 41.42], [-1.71, 3.4, 41.44], [-1.67, 0.48, 41.41], [-12.25, 3.05, 39.54], [-12.21, 0.87, 39.53], [-1.72, 0.94, 39.52], [-1.62, 2.83, 39.46], [-0.17, 0.3, 38.68], [-0.07, 3.49, 38.61], [-3.42, 3.42, 38.61], [-3.37, 0.48, 38.6], [-0.07, 3.05, 36.72], [-0.03, 0.87, 36.71], [-3.38, 0.94, 36.71], [-3.28, 2.83, 36.65], [-1.83, 0.3, 35.86], [-1.73, 3.49, 35.8], [-11.99, 3.42, 35.79], [-11.95, 0.48, 35.78], [-1.73, 3.05, 33.91], [-1.69, 0.87, 33.89], [-11.96, 0.94, 33.89], [-11.86, 2.83, 33.83], [-3.48, 0.3, 33.04], [-3.38, 3.49, 32.98], [-13.65, 3.42, 32.98], [-13.61, 0.48, 32.97], [-3.44, 3.02, 31.1], [-3.4, 0.86, 31.04], [-13.72, 0.94, 31.1], [-13.64, 2.84, 31.03], [-12.2, 0.28, 30.29], [-12.04, 3.5, 30.26], [-1.59, 3.4, 30.18], [-1.51, 0.46, 30.07], [-12.09, 3.02, 28.41], [-12.02, 0.88, 28.33], [-1.51, 0.91, 28.13], [-1.47, 2.82, 28.18], [-13.77, 0.24, 27.25], [-13.7, 3.57, 27.73], [-3.26, 3.35, 27.22], [-3.18, 0.42, 27.25]], "largest_force_eV_per_A": 0.067}, "notes_on_the_results": {"warnings": ["The joined cell has rearranged, moving an atom of F in BeF₂ by 1.3 Å, and another search could end elsewhere."]}, "run_times": ["structure search with the learned potential PET-MAD and D3 (247 atoms): 1,665 s on 16 vCPUs (AMD EPYC).", "r²SCAN+rVV10 potentials and edges of a bulk crystal in our DFT code, 2 runs (8 to 9 atoms): 4 to 5 s each on 16 vCPUs (AMD EPYC).", "HSE06 band edges of a bulk crystal in our DFT code, 2 runs (8 to 9 atoms): 5 to 9 s each on 16 vCPUs (AMD EPYC).", "r²SCAN+rVV10 relaxation of a slab in our DFT code, 5 runs (112 to 247 atoms): 108 to 1,174 s each on 16 vCPUs (AMD EPYC, Intel Xeon).", "r²SCAN+rVV10 single point of a slab in our DFT code, 5 runs (112 to 247 atoms): 38 to 218 s each on 16 vCPUs (AMD EPYC, Intel Xeon)."]}